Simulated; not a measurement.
{"material": "P-3m1 TiSe₂(0001) on P-3m1 La₂O₃(0001)", "family": "metals on semiconductors and insulators", "design": {"substrate": "La2O3", "film": "TiSe2", "fit": 1}, "method": "One abrupt interface between two stoichiometric slabs in vacuum, at 0 K, with the film strained to the substrate. Indices are on the axes of each space group's standard setting. Each crystal was relaxed beforehand in r²SCAN+rVV10 in VASP. The learned potential PET-MAD ranked its faces and endings, and with D3 chose the arrangement, and but for magnetic metals and some other magnets set the film's thinning and inner displacements and each slab's far face, which DFT holds as they are. r²SCAN+rVV10 in our DFT code (PAW, 480 eV, dipole correction) relaxed up to 6 Å on each side of the interface, and the same atoms of each slab alone, for up to three pairs of endings. The values are those of the pair with the highest work of separation less the cost of its two cuts, which is the potential's less what the bare slabs gain in DFT. Band edges are those of the unstrained bulk crystals in HSE06, plus any spin–orbit shift from r²SCAN in VASP, lined up by the atoms' potentials in each slab's middle, and followed to the interface along any field there.", "check_against_measurements": {"summary": "The barriers were compared with published measurements on 249 pairs, whatever face was measured and with a pair's two barriers related by its measured gap, and were 0.45 eV off for electrons and 0.53 for holes (root mean square), with the largest misses on wide gaps. Their differences between two substrates under one metal beat predicting none, though for electrons only narrowly without the gaps of over 5 eV, but those between two metals on one substrate didn't: they were 0.44 eV off against 0.38, though 70% of those measured at 0.2 eV or more had the right sign. The works were compared with those of 62 pairs, mostly from liquid drops on ceramics or glass and then raised by 28% (the median by which the solid metals' calculated surface energies exceed their liquids' measured surface tensions), and were 0.76 J/m² too high on average, most of all on nitrides, SiC and diamond, and their differences were worse than predicting none (1.04 against 0.54 J/m²). The dipole is unchecked. Where two metals' barriers were calculated to differ by 0.65 eV or more, the measured difference was typically a third of that, so a ranking of metals is the calculation's, and may not hold in real contacts. The 25 electron barriers that were calculated at 0.6 eV or less, with 1.5 eV or more for holes, were 0.5 eV too low on average. About a fifth of the library was added after this comparison: most of its magnets, ordered alloys and semimetals, every crystal of over 24 atoms, and those with Pr, Nd or a noble gas. Eleven electron barriers with those metals, seven of them Cr's, were then 0.77 eV off, or 0.43 without Cr on BN, which was 2.2 eV too low. Three more were stopped unfinished.", "properties": {"electron barrier": {"bar": "missed, with an error in a change of substrate of 0.63 eV, against a bar of 0.40 and 1.31 for predicting no change", "least_change_taken_as_resolved": "0.65 eV"}, "hole barrier": {"bar": "missed, with an error in a change of substrate of 0.80 eV, against a bar of 0.40 and 1.71 for predicting no change", "least_change_taken_as_resolved": "0.8 eV"}}, "failed": {"a barrier's change between two metals on one substrate": "an error of 0.44 eV, against a bar of 0.40 and 0.38 for predicting no change", "work of separation": "an error in a change of 1.04 J/m², against a bar of 0.45 and 0.54 for predicting no change"}}, "known_limit": "Against measurements of liquid metals on crystals with a gap, this method's works of separation did worse than predicting no change. They are those of ideal, clean faces, and can be many times the measured ones, above all on diamond, SiC and nitrides.", "warnings": ["Nothing tests how far the two crystals would react in time, or whether this interface could be grown. Other faces, endings or oxygen contents can give very different values."], "caution": "Some of these results are doubtful; see the notes after them.", "substrate": {"formula": "La2O3", "space_group": "P-3m1", "lattice_lengths_A": [3.924, 3.924, 6.077], "face": "(0001)", "cells_in_the_ending": 1, "outer_planes_before_relaxing": "O, La at 0.7 Å, O at 2.1 Å", "on_the_relaxed_bare_face": "each element's outermost atom lies at a depth of 0.0 Å for O and 0.6 Å for La", "hse06_gap_eV": 5.27, "r2scan_rvv10_gap_without_spin_orbit_coupling_eV": 4.18, "spin_orbit_coupling_included": true, "bare_ionisation_energy_eV": 6.37, "bare_electron_affinity_eV": 1.09}, "film": {"formula": "TiSe2", "space_group": "P-3m1", "lattice_lengths_A": [3.546, 3.546, 6.074], "face": "(0001)", "cells_in_the_ending": 1, "outer_planes_before_relaxing": "Se, Ti at 1.5 Å", "on_the_relaxed_bare_face": "each element's outermost atom lies at a depth of 0.0 Å for Se and 1.6 Å for Ti", "note": "The lattice lengths are the unstrained crystal's, and the bare levels the strained film's.", "bare_work_function_eV": 5.37}, "fit": "4 cells of TiSe₂(0001) on 3 of La₂O₃(0001), with [2-1-10] along [1-100], in 40.0 Å² and 69 atoms; the film is strained by −4.2% and −4.2% in the plane and +2.9% along its normal", "values": {"electron_barrier_eV": 4.05, "hole_barrier_eV": 1.22, "work_of_separation_J_per_m2": 0.38, "shortest_distance_across_A": 2.98, "interface_dipole_eV": 0.23}, "standard_errors": {}, "definitions": {"electron_barrier_eV": "The substrate's conduction edge less the Fermi level.", "hole_barrier_eV": "The Fermi level less the substrate's valence edge.", "work_of_separation_J_per_m2": "The energy to part the interface into two relaxed slabs, with the film still strained.", "shortest_distance_across_A": "The shortest distance between an atom of the substrate and one of the film.", "interface_dipole_eV": "How far joining raises the film's levels against the substrate's, from where a common vacuum level puts them."}, "search": ["the learned potential PET-MAD, with D3's dispersion, relaxed 32 placings, and has a work of separation of 0.69 J/m² for this one", "La₂O₃ ends, before relaxing and in one cell of its face, in O, La at 0.7 Å, O at 2.1 Å", "TiSe₂ ends, before relaxing and in one cell of its face, in Se, Ti at 1.5 Å"], "other_endings": [], "bonding": "shortest distance across 2.98 Å (Se–O, the film's atom first); contacts within 1.17 times their covalent radii and 0.7 Å of both atoms' shortest: Se–La 7.5 per nm² at 3.61–3.62 Å", "structure": {"cell_A": [[0.0, 6.797, 0.0], [-5.886, -3.398, 0.0], [0.0, 0.0, 43.2]], "symbols": "O La O La O O La O La O O La O La O O La O La O O La O La O O La O La O O La O La O O La O La O O La O La O Se Ti Se Se Ti Se Se Ti Se Se Ti Se Se Ti Se Se Ti Se Se Ti Se Se Ti Se", "substrate_atoms": 45, "positions_from_the_learned_potential_A": [[-3.93, 2.26, 7.4], [-1.96, 1.13, 8.03], [-3.92, 0.01, 9.56], [-3.93, 2.26, 11.06], [-1.96, 1.13, 11.73], [-3.92, 2.27, 13.5], [-1.96, 1.13, 14.16], [-3.92, 0.0, 15.65], [-3.92, 2.27, 17.14], [-1.96, 1.13, 17.79], [-3.86, 2.22, 19.55], [-1.97, 1.13, 20.31], [-4.26, -0.21, 21.72], [-4.01, 2.32, 23.29], [-1.96, 1.13, 22.97], [-0.0, 2.26, 7.4], [-3.93, 4.53, 8.03], [-5.88, -3.39, 9.56], [-0.0, 2.26, 11.06], [-3.92, 4.53, 11.73], [-0.0, 2.27, 13.5], [-3.92, -2.27, 14.16], [0.0, 0.0, 15.65], [-0.0, 2.27, 17.14], [-3.92, -2.27, 17.79], [-0.08, 2.23, 19.55], [-3.93, 4.53, 20.25], [-5.54, 3.21, 21.72], [-5.8, -1.09, 23.3], [-3.92, 4.53, 23.93], [-1.96, 5.66, 7.4], [-0.0, 4.53, 8.03], [-1.96, 3.4, 9.56], [-1.96, 5.66, 11.06], [-5.88, 1.13, 11.73], [-1.96, 5.66, 13.5], [-0.0, 4.53, 14.16], [-1.96, 3.4, 15.65], [-1.96, 5.66, 17.14], [-0.0, 4.53, 17.79], [-1.96, -1.05, 19.55], [-0.0, 4.53, 20.26], [-1.97, 3.79, 21.71], [-1.97, 5.56, 23.29], [-0.0, 4.53, 23.9], [-0.98, 2.81, 35.8], [-2.95, 2.8, 34.22], [-1.96, 4.51, 32.65], [-0.99, 2.8, 29.7], [-2.93, 2.81, 28.13], [-1.96, 4.51, 26.56], [-0.98, 6.21, 35.8], [-2.95, -0.6, 34.22], [-1.96, 1.11, 32.65], [-0.99, 6.22, 29.7], [-2.95, -0.59, 28.12], [-1.96, 1.11, 26.5], [-3.92, 1.11, 35.8], [-0.0, 4.5, 34.22], [-4.9, 2.81, 32.65], [-3.92, 1.11, 29.7], [-5.88, 1.11, 28.17], [-4.91, 2.81, 26.56], [-3.92, 4.51, 35.8], [-0.0, 1.1, 34.22], [-4.9, -0.59, 32.65], [-3.93, 4.51, 29.69], [-5.88, -2.3, 28.13], [-4.91, -0.58, 26.56]], "relaxed_positions_A": [[-3.93, 2.26, 7.4], [-1.96, 1.13, 8.03], [-3.92, 0.01, 9.56], [-3.93, 2.26, 11.06], [-1.96, 1.13, 11.73], [-3.92, 2.27, 13.5], [-1.96, 1.13, 14.16], [-3.92, 0.0, 15.65], [-3.92, 2.27, 17.14], [-1.96, 1.13, 17.79], [-3.91, 2.25, 19.58], [-1.96, 1.13, 20.24], [-3.96, -0.04, 21.71], [-3.95, 2.28, 23.21], [-1.96, 1.13, 23.7], [-0.0, 2.26, 7.4], [-3.93, 4.53, 8.03], [-5.88, -3.39, 9.56], [-0.0, 2.26, 11.06], [-3.92, 4.53, 11.73], [0.0, 2.27, 13.5], [-3.92, -2.27, 14.16], [0.0, 0.0, 15.65], [0.0, 2.27, 17.14], [-3.92, -2.27, 17.79], [-0.01, 2.26, 19.58], [-3.92, 4.53, 20.23], [-5.83, 3.38, 21.71], [-5.86, -1.12, 23.21], [-3.92, 4.53, 23.84], [-1.96, 5.66, 7.4], [-0.0, 4.53, 8.03], [-1.96, 3.4, 9.56], [-1.96, 5.66, 11.06], [-5.88, 1.13, 11.73], [-1.96, 5.66, 13.5], [0.0, 4.53, 14.16], [-1.96, 3.4, 15.65], [-1.96, 5.66, 17.14], [0.0, 4.53, 17.79], [-1.96, -1.12, 19.58], [0.0, 4.53, 20.23], [-1.98, 3.45, 21.71], [-1.97, 5.63, 23.21], [0.0, 4.53, 23.8], [-0.97, 2.82, 36.05], [-2.94, 2.81, 34.48], [-1.95, 4.52, 32.9], [-1.01, 2.82, 29.82], [-2.9, 2.84, 28.24], [-1.97, 4.48, 26.64], [-0.97, 6.22, 36.05], [-2.94, -0.59, 34.48], [-1.95, 1.12, 32.9], [-0.96, 6.22, 29.83], [-3.0, -0.57, 28.23], [-1.97, 1.1, 26.68], [-3.92, 1.12, 36.05], [0.01, 4.51, 34.48], [-4.9, 2.82, 32.9], [-3.93, 1.08, 29.82], [-5.88, 1.11, 28.25], [-4.94, 2.81, 26.64], [-3.92, 4.52, 36.05], [0.01, 1.11, 34.48], [-4.9, -0.58, 32.9], [-3.92, 4.51, 29.82], [-5.9, -2.35, 28.24], [-4.89, -0.58, 26.64]], "largest_force_eV_per_A": 0.039}, "notes_on_the_results": {"warnings": ["TiSe₂ has few states at its Fermi level, which its faces, strain or doping can therefore move, and it's calculated without spin–orbit coupling."]}, "run_times": ["structure search with the learned potential PET-MAD and D3 (69 atoms): 92 s on 16 vCPUs (Intel Xeon).", "r²SCAN+rVV10 potentials and edges of a bulk crystal in our DFT code (5 atoms): 6 s on 16 vCPUs (AMD EPYC).", "HSE06 band edges of a bulk crystal in our DFT code (5 atoms): 7 s on 16 vCPUs (AMD EPYC).", "r²SCAN+rVV10 relaxation of a slab in our DFT code, 3 runs (24 to 69 atoms): 53 to 1,078 s each on 16 vCPUs (AMD EPYC, Intel Xeon).", "r²SCAN+rVV10 single point of a slab in our DFT code (69 atoms): 283 s on 60 vCPUs (AMD EPYC).", "r²SCAN+rVV10 single point of a slab in our DFT code, 2 runs (24 to 45 atoms): 62 to 96 s each on 16 vCPUs (AMD EPYC, Intel Xeon)."]}